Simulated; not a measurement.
{"formula": "Cs2KTaPo4", "space_group": "I-42m", "property": "band gap", "method": {"name": "HSE06, without phonons or spin–orbit coupling, but for the values that name the coupling", "program": "dft", "known_error": "We have no test against measurement on compounds of Po or At, and in our tests on 56 of Tl, Pb or Bi, HSE06 without spin–orbit coupling missed the measured gap by 0.5 eV on average, and was usually too wide."}, "notes": ["The change that spin–orbit coupling makes to the gap is from HSE06 made self-consistent with it.", "In our tests on 16 gaps under 4 eV, HSE06 with the coupling was 0.2 eV narrower than measured on average, and it can be 1 eV narrower in an ionic crystal.", "Coordinates of k are in the reciprocal axes of the conventional cell.", "The remaining notes are on the crystal's structure and ground state.", "One compound that might be among its lowest competing phases, Ta₂₁Po₁₃ (structure by analogy, space group P6mm, with 136 atoms in its primitive cell), went uncalculated, so the energy above the hull may be too low.", "Nearly all the compounds of Po from which the hull is built are copies of like elements' compounds, so a missing competing phase is likelier than usual."], "structure": {"cell": {"a": 9.271, "c": 8.53}, "sites": [["Cs", "4c", 0, 0.5, 0], ["K", "2a", 0, 0, 0], ["Ta", "2b", 0, 0, 0.5], ["Po", "8i", 0.1688, 0.1688, 0.3166]], "relaxed_in": "r²SCAN+rVV10", "starting_structure": "a guess, made by putting other elements into another crystal's structure, with its cell estimated from like compounds, by learned potentials and a fit to DFT's volumes"}, "values": {"band_gap_eV": 1.76, "gap_type": "direct", "valence_top_at": "zone-boundary point k = (1, 0, 0)", "conduction_bottom_at": "zone-boundary point k = (1, 0, 0)", "least_direct_gap_eV": 1.76, "band_gap_with_spin_orbit_eV": 1.28, "least_direct_gap_with_spin_orbit_eV": 1.28}, "ground_state": {"method": "r²SCAN+rVV10", "program": "dft", "energy_above_hull_meV_per_atom": 20, "band_gap_eV": 1.37, "band_gap_with_spin_orbit_eV": 0.94, "magnetic_order": "none"}, "run_times": {"this_property": ["HSE06 single point with band energies (8 atoms, 45 k-points, bands at 3 k-points): 52 s on 16 vCPUs (Intel Xeon).", "HSE06 single point (8 atoms, 16 k-points): 14 s on 16 vCPUs (Intel Xeon).", "HSE06+SOC single point (8 atoms, 16 k-points): 3.7 min on 16 vCPUs (Intel Xeon).", "Together these used 77 vCPU-minutes."]}}